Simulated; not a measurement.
{"series": "A film of polar (Pca2₁) HfO₂ (001), 8 cation planes thick, at the polar bulk's lattice, between RhAl(110) electrodes, polarised upwards, with one O moved from the film's outermost layer into the electrode", "what_changes": "the defect's depth, from the bottom", "about": "These values are gathered from the members' own records, and the series may have further members that aren't given here. A pair of members is compared in the methods that have both. The methods disagree on it if two put it in opposite orders, each by more than any stated margin, and it's otherwise too close to tell if one is within that margin. Signs are counted likewise. A percentage is null where the mean size is within the margin. Agreement between methods doesn't show that they're right.", "quantities": [{"quantity": "the energy to make the defect, in eV", "methods_and_checks": ["Each is a shorted, periodic stack at 0 K, relaxed in r²SCAN+rVV10 in VASP from one domain, with interfaces that the learned potential PET-MAD proposed. The other methods are single points on that structure. The electrodes are strained onto the film, by amounts and in cells that can differ between members. An alloy is one ordered arrangement. A stack with an electrode of pure Fe, Co or Ni has collinear spin, and any other has no spin, even if it's magnetic. A defect can trade electrons with the electrodes, and a charged one is then a sheet of charge, which can cost more than a dilute one would. Against measurements of which electrode takes more oxygen from Hf₀.₅Zr₀.₅O₂, three of four pairs are in the right order, which just misses our mark. TiN rightly comes before RuO₂, Mo and Pt, but W wrongly comes after Pt, by 0.3 eV (9%). Faces of nearly the same energy can have very different barriers, and the search can miss a lower one. Between HfO₂, Hf₀.₅Zr₀.₅O₂ and ZrO₂ on one electrode, beyond the usual shift between those films, 30% of the barriers differed by over 0.25 eV (14% of their mean), and the worst by 2.5 eV, which can reverse the change on switching. So such a difference may come from the face that was found, and not from the film or electrode."], "members": [{"member": "at the bottom face", "note": "There is one in 79 Å², and the emptied site is -1.2 Å above the bottom cation plane and the atom is -3.7 Å above the bottom cation plane. It has doubts on a distorted electrode.", "r²SCAN+rVV10": 2.06, "PBEsol": 1.98, "LDA": 1.74, "RPBE": 2.39}, {"member": "at the top face", "note": "There is one in 79 Å², and the emptied site is 17.9 Å above the bottom cation plane and the atom is 20.7 Å above the bottom cation plane. It has doubts on a distorted electrode.", "r²SCAN+rVV10": 2.89, "PBEsol": 2.81, "LDA": 2.69, "RPBE": 2.88}], "agreement": {"margin": 0.05, "all methods": {"on_each_member's_sign": {"agree": 2, "disagree": 0}, "on_each_pair's_order": {"agree": 1, "disagree": 0}}, "PBEsol against r²SCAN+rVV10": {"on_each_member's_sign": {"agree": 2, "disagree": 0}, "on_each_pair's_order": {"agree": 1, "disagree": 0}, "mean_difference": -0.08, "mean_absolute_difference_as_percent_of_the_mean_size": 3.2, "mean_absolute_difference_in_changes_between_members_as_percent_of_their_mean_size": 0.0}, "LDA against r²SCAN+rVV10": {"on_each_member's_sign": {"agree": 2, "disagree": 0}, "on_each_pair's_order": {"agree": 1, "disagree": 0}, "mean_difference": -0.26, "mean_absolute_difference_as_percent_of_the_mean_size": 10.5, "mean_absolute_difference_in_changes_between_members_as_percent_of_their_mean_size": 14.5}, "RPBE against r²SCAN+rVV10": {"on_each_member's_sign": {"agree": 2, "disagree": 0}, "on_each_pair's_order": {"agree": 1, "disagree": 0}, "mean_difference": 0.16, "mean_absolute_difference_as_percent_of_the_mean_size": 6.9, "mean_absolute_difference_in_changes_between_members_as_percent_of_their_mean_size": 41.0}}}]}